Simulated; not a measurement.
{"series": "Co clusters on TiN(111), with a full layer of F in the places of the next N", "what_changes": "the number of atoms", "about": "These values are gathered from the members' own records, and the series may have further members that aren't given here. A pair of members is compared in the methods that have both. The methods disagree on it if two put it in opposite orders, each by more than any stated margin, and it's otherwise too close to tell if one is within that margin. Signs are counted likewise. A percentage is null where the mean size is within the margin. Agreement between methods doesn't show that they're right.", "quantities": [{"quantity": "heaped less flat, for the whole cluster (positive if flat is lower), in eV", "methods_and_checks": ["Slab DFT in our DFT code, on the lowest flat and heaped clusters that a search with learned potentials and DFT found. Each semilocal method relaxed those, and any hybrid's or VASP's values are single points. A positive binding is a gain. One that breaks or much stretches a bond of the slab counts as reacted, and is used only where no other was found, or where most clusters react. A cluster is heaped if an atom sits on top of others, or stands over 1.2 Å above one and clearly further from the slab, so an upright one counts. Any other is called flat, and can be tilted, puckered or even three-dimensional. Either may be a saddle. This method missed our own marks against measurements. In r²SCAN+rVV10, dimers' binding on metals had a median error of 47% (0.09 eV; always guessing the measured median gives 34%), too strong in 6 of 14, with the right sign in 10 of 11 changes over 0.1 eV. Lone atoms' binding, nearly all on metals, had a median error of 26% (0.53 eV; always guessing the measured median gives 15%), too strong in 21 of 26, with the right sign in 48 of 62 changes over 0.1 eV. Whether the flat cluster of six is the lower gave the observed wetting in 50 of 59 pairs, and wrongly said 'wets' in 9 and 'does not wet' in 0, while guessing that metals alone are wetted gets 50. No nitride, silica or passivated face was among these. The search can miss a form's lowest cluster, and the slab, its mesh or a sheet's cell can be too small. A search of twice the effort from another seed, on 25 random pairs whose surface mostly stays intact, ended over 0.1 eV lower for 8 of 129 structures and as much higher for 1 (by at most 1.2 eV, or 11% of that one's binding against free atoms). It found 6 forms that the first hadn't, and missed 3. With a denser mesh (and a metal one layer thicker) or a wider sheet, the binding per atom of 12 clusters of four against free atoms moved by at most 0.09 eV (2%). Heaped less flat moved by at most 0.11 eV (10% of its mean size), but for one case whose new search missed the lowest heap, by 2.0 eV."], "members": [{"member": "2 atoms", "note": "A reacted structure lies 1.6 eV lower in r²SCAN+rVV10. Its own record lists doubts.", "r²SCAN+rVV10": -0.17}, {"member": "3 atoms", "note": "A reacted structure lies 2.6 eV lower in r²SCAN+rVV10. Its own record lists doubts.", "r²SCAN+rVV10": -0.08}, {"member": "4 atoms", "note": "A reacted structure lies 2.3 eV lower in r²SCAN+rVV10. Its own record lists doubts.", "r²SCAN+rVV10": -0.16, "RPBE": -0.14}, {"member": "5 atoms", "note": "A reacted structure lies 2.1 eV lower in r²SCAN+rVV10. Its own record lists doubts.", "r²SCAN+rVV10": -0.48}], "agreement": {"margin": 0.05}}, {"quantity": "binding of the last atom, against a lone adatom, in eV", "methods_and_checks": ["Slab DFT in our DFT code, on the lowest flat and heaped clusters that a search with learned potentials and DFT found. Each semilocal method relaxed those, and any hybrid's or VASP's values are single points. A positive binding is a gain. One that breaks or much stretches a bond of the slab counts as reacted, and is used only where no other was found, or where most clusters react. A cluster is heaped if an atom sits on top of others, or stands over 1.2 Å above one and clearly further from the slab, so an upright one counts. Any other is called flat, and can be tilted, puckered or even three-dimensional. Either may be a saddle. This method missed our own marks against measurements. In r²SCAN+rVV10, dimers' binding on metals had a median error of 47% (0.09 eV; always guessing the measured median gives 34%), too strong in 6 of 14, with the right sign in 10 of 11 changes over 0.1 eV. Lone atoms' binding, nearly all on metals, had a median error of 26% (0.53 eV; always guessing the measured median gives 15%), too strong in 21 of 26, with the right sign in 48 of 62 changes over 0.1 eV. Whether the flat cluster of six is the lower gave the observed wetting in 50 of 59 pairs, and wrongly said 'wets' in 9 and 'does not wet' in 0, while guessing that metals alone are wetted gets 50. No nitride, silica or passivated face was among these. The search can miss a form's lowest cluster, and the slab, its mesh or a sheet's cell can be too small. A search of twice the effort from another seed, on 25 random pairs whose surface mostly stays intact, ended over 0.1 eV lower for 8 of 129 structures and as much higher for 1 (by at most 1.2 eV, or 11% of that one's binding against free atoms). It found 6 forms that the first hadn't, and missed 3. With a denser mesh (and a metal one layer thicker) or a wider sheet, the binding per atom of 12 clusters of four against free atoms moved by at most 0.09 eV (2%). Heaped less flat moved by at most 0.11 eV (10% of its mean size), but for one case whose new search missed the lowest heap, by 2.0 eV."], "members": [{"member": "2 atoms", "note": "A reacted structure lies 1.6 eV lower in r²SCAN+rVV10. Its own record lists doubts.", "r²SCAN+rVV10": 0.88, "RPBE": 1.02}, {"member": "3 atoms", "note": "A reacted structure lies 2.6 eV lower in r²SCAN+rVV10. Its own record lists doubts.", "r²SCAN+rVV10": 1.49, "RPBE": 1.41}, {"member": "4 atoms", "note": "A reacted structure lies 2.3 eV lower in r²SCAN+rVV10. Its own record lists doubts.", "r²SCAN+rVV10": 1.95, "RPBE": 1.91}, {"member": "5 atoms", "note": "A reacted structure lies 2.1 eV lower in r²SCAN+rVV10. Its own record lists doubts.", "r²SCAN+rVV10": 2.31, "RPBE": 2.48}, {"member": "6 atoms", "note": "A reacted structure lies 1.0 eV lower in r²SCAN+rVV10. Its own record lists doubts.", "r²SCAN+rVV10": 3.08, "RPBE": 3.07}], "agreement": {"margin": 0.05, "RPBE against r²SCAN+rVV10": {"on_each_member's_sign": {"agree": 5, "disagree": 0}, "on_each_pair's_order": {"agree": 10, "disagree": 0}, "mean_difference": 0.036, "mean_absolute_difference_as_percent_of_the_mean_size": 4.5, "mean_absolute_difference_in_changes_between_members_as_percent_of_their_mean_size": 13.0}}}, {"quantity": "energy per atom over the bulk metal, in eV", "methods_and_checks": ["Slab DFT in our DFT code, on the lowest flat and heaped clusters that a search with learned potentials and DFT found. Each semilocal method relaxed those, and any hybrid's or VASP's values are single points. A positive binding is a gain. One that breaks or much stretches a bond of the slab counts as reacted, and is used only where no other was found, or where most clusters react. A cluster is heaped if an atom sits on top of others, or stands over 1.2 Å above one and clearly further from the slab, so an upright one counts. Any other is called flat, and can be tilted, puckered or even three-dimensional. Either may be a saddle. This method missed our own marks against measurements. In r²SCAN+rVV10, dimers' binding on metals had a median error of 47% (0.09 eV; always guessing the measured median gives 34%), too strong in 6 of 14, with the right sign in 10 of 11 changes over 0.1 eV. Lone atoms' binding, nearly all on metals, had a median error of 26% (0.53 eV; always guessing the measured median gives 15%), too strong in 21 of 26, with the right sign in 48 of 62 changes over 0.1 eV. Whether the flat cluster of six is the lower gave the observed wetting in 50 of 59 pairs, and wrongly said 'wets' in 9 and 'does not wet' in 0, while guessing that metals alone are wetted gets 50. No nitride, silica or passivated face was among these. The search can miss a form's lowest cluster, and the slab, its mesh or a sheet's cell can be too small. A search of twice the effort from another seed, on 25 random pairs whose surface mostly stays intact, ended over 0.1 eV lower for 8 of 129 structures and as much higher for 1 (by at most 1.2 eV, or 11% of that one's binding against free atoms). It found 6 forms that the first hadn't, and missed 3. With a denser mesh (and a metal one layer thicker) or a wider sheet, the binding per atom of 12 clusters of four against free atoms moved by at most 0.09 eV (2%). Heaped less flat moved by at most 0.11 eV (10% of its mean size), but for one case whose new search missed the lowest heap, by 2.0 eV."], "members": [{"member": "2 atoms", "note": "A reacted structure lies 1.6 eV lower in r²SCAN+rVV10. Its own record lists doubts.", "r²SCAN+rVV10": 3.51, "RPBE": 3.08}, {"member": "3 atoms", "note": "A reacted structure lies 2.6 eV lower in r²SCAN+rVV10. Its own record lists doubts.", "r²SCAN+rVV10": 3.16, "RPBE": 2.78}, {"member": "4 atoms", "note": "A reacted structure lies 2.3 eV lower in r²SCAN+rVV10. Its own record lists doubts.", "r²SCAN+rVV10": 2.87, "RPBE": 2.51}, {"member": "5 atoms", "note": "A reacted structure lies 2.1 eV lower in r²SCAN+rVV10. Its own record lists doubts.", "r²SCAN+rVV10": 2.62, "RPBE": 2.23}, {"member": "6 atoms", "note": "A reacted structure lies 1.0 eV lower in r²SCAN+rVV10. Its own record lists doubts.", "r²SCAN+rVV10": 2.33, "RPBE": 1.95}], "agreement": {"margin": 0.04, "RPBE against r²SCAN+rVV10": {"on_each_member's_sign": {"agree": 5, "disagree": 0}, "on_each_pair's_order": {"agree": 10, "disagree": 0}, "mean_difference": -0.388, "mean_absolute_difference_as_percent_of_the_mean_size": 13.4, "mean_absolute_difference_in_changes_between_members_as_percent_of_their_mean_size": 5.2}}}]}